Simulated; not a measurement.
{"material": "Pm-3m LiTl(100) on I-42d CdGeAs₂(110)", "family": "metals on semiconductors and insulators", "design": {"substrate": "CdGeAs2", "film": "LiTl", "fit": 1}, "method": "One abrupt interface between two stoichiometric slabs in vacuum, at 0 K, with the film strained to the substrate. Indices are on the axes of each space group's standard setting. Each crystal was relaxed beforehand in r²SCAN+rVV10 in VASP. The learned potential PET-MAD ranked its faces and endings, and with D3 chose the arrangement, and but for magnetic metals and some other magnets set the film's thinning and inner displacements and each slab's far face, which DFT holds as they are. r²SCAN+rVV10 in our DFT code (PAW, 480 eV, dipole correction) relaxed up to 6 Å on each side of the interface, and the same atoms of each slab alone, for up to three pairs of endings. The values are those of the pair with the highest work of separation less the cost of its two cuts, which is the potential's less what the bare slabs gain in DFT. Band edges are those of the unstrained bulk crystals in HSE06, plus any spin–orbit shift from r²SCAN in VASP, lined up by the atoms' potentials in each slab's middle, and followed to the interface along any field there.", "check_against_measurements": {"summary": "The barriers were compared with published measurements on 249 pairs, whatever face was measured and with a pair's two barriers related by its measured gap, and were 0.45 eV off for electrons and 0.53 for holes (root mean square), with the largest misses on wide gaps. Their differences between two substrates under one metal beat predicting none, though for electrons only narrowly without the gaps of over 5 eV, but those between two metals on one substrate didn't: they were 0.44 eV off against 0.38, though 70% of those measured at 0.2 eV or more had the right sign. The works were compared with those of 62 pairs, mostly from liquid drops on ceramics or glass and then raised by 28% (the median by which the solid metals' calculated surface energies exceed their liquids' measured surface tensions), and were 0.76 J/m² too high on average, most of all on nitrides, SiC and diamond, and their differences were worse than predicting none (1.04 against 0.54 J/m²). The dipole is unchecked. Where two metals' barriers were calculated to differ by 0.65 eV or more, the measured difference was typically a third of that, so a ranking of metals is the calculation's, and may not hold in real contacts. The 25 electron barriers that were calculated at 0.6 eV or less, with 1.5 eV or more for holes, were 0.5 eV too low on average. About a fifth of the library was added after this comparison: most of its magnets, ordered alloys and semimetals, every crystal of over 24 atoms, and those with Pr, Nd or a noble gas. Eleven electron barriers with those metals, seven of them Cr's, were then 0.77 eV off, or 0.43 without Cr on BN, which was 2.2 eV too low. Three more were stopped unfinished.", "properties": {"electron barrier": {"bar": "missed, with an error in a change of substrate of 0.63 eV, against a bar of 0.40 and 1.31 for predicting no change", "least_change_taken_as_resolved": "0.65 eV"}, "hole barrier": {"bar": "missed, with an error in a change of substrate of 0.80 eV, against a bar of 0.40 and 1.71 for predicting no change", "least_change_taken_as_resolved": "0.8 eV"}}, "failed": {"a barrier's change between two metals on one substrate": "an error of 0.44 eV, against a bar of 0.40 and 0.38 for predicting no change", "work of separation": "an error in a change of 1.04 J/m², against a bar of 0.45 and 0.54 for predicting no change"}}, "known_limit": "Against measurements of liquid metals on crystals with a gap, this method's works of separation did worse than predicting no change. They are those of ideal, clean faces, and can be many times the measured ones, above all on diamond, SiC and nitrides. Our DFT code often warns that a k-mesh, which is shifted off Γ, lacks the crystal's symmetry. For 107 bulk crystals with that warning, the HSE06 gaps were within 0.1 eV of VASP's. Its effect on the slabs is untested.", "warnings": ["Nothing tests how far the two crystals would react in time, or whether this interface could be grown. Other faces, endings or oxygen contents can give very different values."], "caution": "Some of these results are doubtful; see the notes after them.", "substrate": {"formula": "CdGeAs2", "space_group": "I-42d", "lattice_lengths_A": [5.96, 5.96, 11.266], "face": "(110)", "cells_in_the_ending": 1, "outer_planes_before_relaxing": "CdGeAs₂, CdGeAs₂ at 2.2 Å", "on_the_relaxed_bare_face": "each element's outermost atom lies at a depth of 0.0 Å for As, 0.9 Å for Cd and 1.0 Å for Ge", "hse06_gap_eV": 0.45, "r2scan_rvv10_gap_without_spin_orbit_coupling_eV": 0.15, "spin_orbit_coupling_included": true, "bare_ionisation_energy_eV": 5.08, "bare_electron_affinity_eV": 4.62}, "film": {"formula": "LiTl", "space_group": "Pm-3m", "lattice_lengths_A": [3.43, 3.43, 3.43], "face": "(100)", "cells_in_the_ending": 1, "outer_planes_before_relaxing": "Li, Tl at 1.7 Å", "on_the_relaxed_bare_face": "each element's outermost atom lies at a depth of 0.0 Å for Li and 1.4 Å for Tl", "note": "The lattice lengths are the unstrained crystal's, and the bare levels the strained film's.", "bare_work_function_eV": 2.67}, "fit": "8 cells of LiTl(100) on 2 of CdGeAs₂(110), with [001] along [1-11], in 95.0 Å² and 152 atoms; the film is strained by +3.1% and −2.2% in the plane and −0.2% along its normal", "values": {"electron_barrier_eV": -0.06, "hole_barrier_eV": 0.51, "work_of_separation_J_per_m2": 1.27, "shortest_distance_across_A": 2.5, "interface_dipole_eV": -1.9}, "standard_errors": {"electron_barrier_eV": 0.2, "hole_barrier_eV": 0.2, "interface_dipole_eV": 0.2}, "definitions": {"electron_barrier_eV": "The substrate's conduction edge less the Fermi level.", "hole_barrier_eV": "The Fermi level less the substrate's valence edge.", "work_of_separation_J_per_m2": "The energy to part the interface into two relaxed slabs, with the film still strained.", "shortest_distance_across_A": "The shortest distance between an atom of the substrate and one of the film.", "interface_dipole_eV": "How far joining raises the film's levels against the substrate's, from where a common vacuum level puts them.", "standard_errors": "Rough allowances for tied endings, a field in a slab, charge in r²SCAN's bands or a semimetal's gap on the k-mesh. They aren't statistical, and leave out the method's own error."}, "search": ["the learned potential PET-MAD, with D3's dispersion, relaxed 32 placings of 2 pairs of endings, and has a work of separation of 1.39 J/m² for this one", "CdGeAs₂ ends, before relaxing and in one cell of its face, in CdGeAs₂, CdGeAs₂ at 2.2 Å", "LiTl ends, before relaxing and in one cell of its face, in Li, Tl at 1.7 Å"], "other_endings": ["in the same DFT with LiTl ending in Tl, Li at 1.7 Å, which ranks 0.41 J/m² behind: electron barrier 0.10 eV, hole barrier 0.36 eV, dipole −0.89 eV and work of separation 0.86 J/m², with a bare work function of 3.83 eV for LiTl and Tl–Ge nearest across (its joined cell's furthest atom, of Tl, moved 0.62 Å; less sure, for charge in r²SCAN's own bands)"], "bonding": "shortest distance across 2.50 Å (Li–As, the film's atom first); contacts within 1.17 times their covalent radii and 0.7 Å of both atoms' shortest: Li–As 10.5 per nm² at 2.50–2.84 Å, Li–Ge 4.2 per nm² at 2.57–2.87 Å, Li–Cd 6.3 per nm² at 2.80–3.10 Å, Tl–Cd 1.1 per nm² at 3.17 Å", "structure": {"cell_A": [[7.035, 0.0, 0.0], [3.064, 13.498, 0.0], [0.0, 0.0, 50.4]], "symbols": "As Cd Ge As As Cd Ge As As Cd Ge As As Cd Ge As As Cd Ge As As Cd Ge As As Cd Ge As As Cd Ge As As Cd Ge As As Cd Ge As As Cd Ge As As Cd Ge As As Cd Ge As As Cd Ge As As Cd Ge As As Cd Ge As As Cd Ge As As Cd Ge As As Cd Ge As As Cd Ge As As Cd Ge As As Cd Ge As Tl Li Tl Li Tl Li Tl Li Tl Li Tl Li Tl Li Tl Li Tl Li Tl Li Tl Li Tl Li Tl Li Tl Li Tl Li Tl Li Tl Li Tl Li Tl Li Tl Li Tl Li Tl Li Tl Li Tl Li Tl Li Tl Li Tl Li Tl Li Tl Li Tl Li Tl Li Tl Li", "substrate_atoms": 88, "positions_from_the_learned_potential_A": [[2.6, 6.12, 7.62], [2.2, 3.68, 8.49], [6.55, 0.16, 8.54], [6.84, 2.53, 8.04], [6.13, 5.86, 10.04], [6.67, 13.47, 10.06], [6.01, 3.42, 10.15], [3.71, 2.6, 10.34], [7.2, 2.64, 12.16], [0.01, 0.01, 12.3], [2.5, 3.36, 12.3], [2.59, 5.81, 12.38], [3.58, 2.43, 14.27], [6.04, 3.37, 14.39], [3.52, 0.0, 14.39], [6.25, 6.0, 14.51], [2.73, 6.0, 16.37], [2.52, 3.37, 16.5], [7.03, 0.0, 16.5], [7.1, 2.43, 16.62], [6.1, 5.81, 18.48], [3.52, 0.0, 18.6], [6.04, 3.37, 18.6], [3.72, 2.63, 18.72], [7.24, 2.63, 20.59], [7.03, 0.0, 20.71], [2.52, 3.37, 20.71], [2.59, 5.81, 20.83], [3.58, 2.43, 22.7], [6.04, 3.37, 22.82], [3.52, 0.0, 22.82], [6.25, 6.0, 22.94], [2.7, 6.0, 24.81], [2.48, 3.37, 24.87], [0.03, 0.02, 24.91], [7.06, 2.46, 25.05], [6.04, 5.86, 26.95], [3.73, 0.07, 27.1], [5.9, 3.4, 26.99], [3.58, 2.69, 27.14], [7.06, 2.75, 29.03], [6.94, 0.14, 28.65], [2.41, 3.39, 29.23], [2.09, 5.91, 29.38], [7.64, 12.87, 7.62], [7.25, 10.42, 8.49], [4.57, 6.91, 8.54], [4.85, 9.28, 8.04], [4.15, 12.61, 10.04], [1.62, 6.72, 10.06], [4.02, 10.17, 10.15], [8.76, 9.35, 10.34], [5.22, 9.39, 12.16], [5.06, 6.76, 12.3], [7.55, 10.11, 12.3], [7.64, 12.56, 12.38], [8.63, 9.18, 14.27], [4.06, 10.12, 14.39], [8.57, 6.75, 14.39], [4.26, 12.75, 14.51], [7.78, 12.75, 16.37], [7.57, 10.12, 16.5], [5.05, 6.75, 16.5], [5.11, 9.18, 16.62], [4.12, 12.56, 18.48], [8.57, 6.75, 18.6], [4.06, 10.12, 18.6], [8.77, 9.38, 18.72], [5.26, 9.38, 20.59], [5.05, 6.75, 20.71], [7.57, 10.12, 20.71], [7.64, 12.56, 20.83], [8.63, 9.18, 22.7], [4.06, 10.12, 22.82], [8.57, 6.75, 22.82], [4.26, 12.75, 22.94], [7.82, 12.74, 24.82], [7.55, 10.12, 24.9], [5.02, 6.76, 24.91], [5.09, 9.18, 25.06], [4.33, 12.47, 26.81], [8.53, 6.84, 26.97], [4.0, 10.02, 27.06], [8.67, 9.47, 27.21], [5.08, 9.43, 29.23], [4.7, 6.5, 29.14], [7.65, 10.14, 29.41], [7.72, 12.67, 29.53], [8.16, 13.09, 42.78], [6.46, 11.41, 40.92], [8.15, 13.1, 39.36], [6.46, 11.42, 37.66], [8.16, 13.1, 35.95], [6.4, 11.44, 34.31], [7.97, 13.06, 32.6], [5.33, 11.98, 29.55], [4.64, 13.09, 42.78], [2.94, 11.41, 40.92], [4.63, 13.1, 39.36], [2.94, 11.42, 37.66], [4.64, 13.1, 35.95], [2.93, 11.42, 34.19], [4.66, 13.1, 32.36], [2.75, 11.42, 30.83], [1.46, 2.97, 42.78], [6.8, 1.29, 40.92], [1.46, 2.98, 39.36], [6.8, 1.29, 37.66], [1.46, 2.98, 35.95], [6.83, 1.24, 34.28], [1.52, 2.99, 32.69], [6.69, 1.36, 31.15], [4.98, 2.97, 42.78], [3.28, 1.29, 40.92], [4.98, 2.98, 39.36], [3.28, 1.29, 37.66], [4.98, 2.98, 35.95], [3.21, 1.25, 34.29], [5.01, 2.96, 32.73], [3.36, 1.39, 30.73], [8.39, 6.34, 42.78], [6.68, 4.66, 40.92], [8.38, 6.35, 39.36], [6.68, 4.67, 37.66], [8.38, 6.36, 35.95], [6.65, 4.72, 34.28], [8.43, 6.39, 32.64], [6.86, 4.64, 30.76], [4.87, 6.34, 42.78], [3.17, 4.66, 40.92], [4.86, 6.35, 39.36], [3.17, 4.67, 37.66], [4.87, 6.36, 35.95], [3.26, 4.75, 34.25], [5.19, 6.52, 32.3], [3.39, 4.68, 31.2], [8.27, 9.72, 42.78], [6.57, 8.04, 40.92], [8.27, 9.73, 39.36], [6.57, 8.04, 37.66], [8.27, 9.73, 35.95], [6.52, 8.06, 34.33], [8.12, 9.67, 32.49], [7.14, 7.6, 30.13], [4.75, 9.72, 42.78], [3.05, 8.04, 40.92], [4.75, 9.73, 39.36], [3.05, 8.04, 37.66], [4.75, 9.73, 35.95], [3.2, 8.02, 34.14], [4.87, 9.84, 32.43], [3.04, 8.16, 30.72]], "relaxed_positions_A": [[2.6, 6.12, 7.62], [2.2, 3.68, 8.49], [6.55, 0.16, 8.54], [6.84, 2.53, 8.04], [6.13, 5.86, 10.04], [6.67, 13.47, 10.06], [6.01, 3.42, 10.15], [3.71, 2.6, 10.34], [7.2, 2.64, 12.16], [0.01, 0.01, 12.3], [2.5, 3.36, 12.3], [2.59, 5.81, 12.38], [3.58, 2.43, 14.27], [6.04, 3.37, 14.39], [3.52, 0.0, 14.39], [6.25, 6.0, 14.51], [2.73, 6.0, 16.37], [2.52, 3.37, 16.5], [7.03, 0.0, 16.5], [7.1, 2.43, 16.62], [6.1, 5.81, 18.48], [3.52, 0.0, 18.6], [6.04, 3.37, 18.6], [3.72, 2.63, 18.72], [7.24, 2.63, 20.59], [7.03, 0.0, 20.71], [2.52, 3.37, 20.71], [2.59, 5.81, 20.83], [3.58, 2.43, 22.7], [6.04, 3.37, 22.82], [3.52, 0.0, 22.82], [6.25, 6.0, 22.94], [2.7, 6.0, 24.8], [2.47, 3.39, 24.87], [0.04, 0.02, 24.92], [7.06, 2.45, 25.05], [6.04, 5.85, 26.95], [3.76, 0.05, 27.12], [5.92, 3.39, 27.0], [3.59, 2.69, 27.11], [7.12, 2.73, 29.01], [6.95, 0.09, 28.71], [2.46, 3.39, 29.2], [2.09, 5.91, 29.4], [7.64, 12.87, 7.62], [7.25, 10.42, 8.49], [4.57, 6.91, 8.54], [4.85, 9.28, 8.04], [4.15, 12.61, 10.04], [1.62, 6.72, 10.06], [4.02, 10.17, 10.15], [8.76, 9.35, 10.34], [5.22, 9.39, 12.16], [5.06, 6.76, 12.3], [7.55, 10.11, 12.3], [7.64, 12.56, 12.38], [8.63, 9.18, 14.27], [4.06, 10.12, 14.39], [8.57, 6.75, 14.39], [4.26, 12.75, 14.51], [7.78, 12.75, 16.37], [7.57, 10.12, 16.5], [5.05, 6.75, 16.5], [5.11, 9.18, 16.62], [4.12, 12.56, 18.48], [8.57, 6.75, 18.6], [4.06, 10.12, 18.6], [8.77, 9.38, 18.72], [5.26, 9.38, 20.59], [5.05, 6.75, 20.71], [7.57, 10.12, 20.71], [7.64, 12.56, 20.83], [8.63, 9.18, 22.7], [4.06, 10.12, 22.82], [8.57, 6.75, 22.82], [4.26, 12.75, 22.94], [7.81, 12.75, 24.81], [7.52, 10.13, 24.88], [5.03, 6.74, 24.92], [5.07, 9.17, 25.05], [4.32, 12.47, 26.81], [8.55, 6.85, 26.98], [3.99, 10.03, 27.06], [8.65, 9.49, 27.16], [5.1, 9.41, 29.19], [4.75, 6.48, 29.21], [7.65, 10.14, 29.36], [7.69, 12.67, 29.55], [8.17, 13.08, 42.79], [6.47, 11.4, 40.92], [8.17, 13.09, 39.36], [6.47, 11.4, 37.66], [8.17, 13.09, 35.95], [6.42, 11.4, 34.34], [8.0, 13.05, 32.66], [5.29, 11.96, 29.63], [4.66, 13.08, 42.79], [2.95, 11.4, 40.92], [4.65, 13.09, 39.36], [2.95, 11.4, 37.66], [4.65, 13.09, 35.95], [2.95, 11.39, 34.23], [4.64, 13.07, 32.4], [2.69, 11.4, 30.88], [1.48, 2.95, 42.79], [6.81, 1.28, 40.92], [1.47, 2.96, 39.36], [6.81, 1.28, 37.66], [1.48, 2.97, 35.95], [6.85, 1.22, 34.33], [1.53, 2.95, 32.75], [6.7, 1.39, 31.17], [5.0, 2.95, 42.79], [3.3, 1.28, 40.92], [4.99, 2.96, 39.36], [3.29, 1.28, 37.66], [4.99, 2.97, 35.95], [3.21, 1.21, 34.33], [5.01, 2.95, 32.81], [3.35, 1.38, 30.77], [8.4, 6.33, 42.79], [6.7, 4.65, 40.92], [8.39, 6.34, 39.36], [6.7, 4.66, 37.66], [8.4, 6.34, 35.95], [6.66, 4.72, 34.32], [8.45, 6.35, 32.67], [6.87, 4.62, 30.73], [4.88, 6.33, 42.79], [3.18, 4.65, 40.92], [4.88, 6.34, 39.36], [3.18, 4.66, 37.66], [4.88, 6.34, 35.95], [3.26, 4.74, 34.29], [5.25, 6.55, 32.33], [3.41, 4.66, 31.22], [8.29, 9.7, 42.79], [6.59, 8.02, 40.92], [8.28, 9.71, 39.36], [6.58, 8.03, 37.66], [8.29, 9.72, 35.95], [6.53, 8.05, 34.41], [8.14, 9.6, 32.59], [7.17, 7.61, 30.17], [4.77, 9.7, 42.79], [3.07, 8.02, 40.92], [4.76, 9.71, 39.36], [3.07, 8.03, 37.66], [4.77, 9.72, 35.95], [3.19, 8.0, 34.2], [4.86, 9.79, 32.55], [3.06, 8.17, 30.73]], "largest_force_eV_per_A": 0.016}, "notes_on_the_results": {"warnings": ["The Fermi level has reached r²SCAN's own conduction band, whose carriers hold it back, so the barriers are less sure. The edges are read just behind the relaxed atoms.", "A negative barrier's size isn't reliable, since the edges were corrected after the charge had settled, and the k-mesh misses the band's extremum. It means that there is little or no barrier, and that the other is about the gap.", "The joined cell has rearranged, moving an atom of Li in LiTl by 1.8 Å, and another search could end elsewhere."]}, "run_times": ["structure search with the learned potential PET-MAD and D3 (152 atoms): 325 s on 16 vCPUs (AMD EPYC).", "r²SCAN+rVV10 potentials and edges of a bulk crystal in our DFT code (8 atoms): 8 s on 16 vCPUs (AMD EPYC).", "HSE06 band edges of a bulk crystal in our DFT code (8 atoms): 21 s on 16 vCPUs (AMD EPYC).", "r²SCAN+rVV10 relaxation of a slab in our DFT code, 5 runs (64 to 152 atoms): 53 to 671 s each on 16 vCPUs (AMD EPYC, Intel Xeon).", "r²SCAN+rVV10 single point of a slab in our DFT code, 2 runs (152 atoms): 256 to 472 s each on 60 vCPUs (AMD EPYC, Intel Xeon).", "r²SCAN+rVV10 single point of a slab in our DFT code, 3 runs (64 to 88 atoms): 70 to 700 s each on 16 vCPUs (Intel Xeon)."]}